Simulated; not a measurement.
{"formula": "Cm(CO3)F", "space_group": "P-62m", "property": "Bader charges", "method": {"name": "r²SCAN, with Bader's analysis of the density", "program": "our DFT code", "known_error": "In our tests on over 100 crystals, our DFT code's and VASP's mean charges of an element differed by 0.01 e in the median, and by about 0.3 e at most, in perchlorates, where our DFT code's match a calculation with all the electrons."}, "notes": ["A Bader charge is not an oxidation state: in a salt it's usually smaller, and in an alloy it also counts how the atoms share the space.", "Our own script averages the atoms' charges, and gives any maximum of the density on a bond between two like atoms of a non-metal or metalloid to those atoms.", "The values leave out spin–orbit coupling.", "The remaining notes are on the crystal's structure and ground state.", "Nearly all the compounds of Cm from which the hull is built are copies of like elements' compounds, so a missing competing phase is likelier than usual.", "The gap in r²SCAN is typically 20 to 30% too narrow, by our tests.", "With spin–orbit coupling a gap in r²SCAN is usually too narrow, so it needn't be nearer the real one than the gap without.", "r²SCAN can choose the wrong magnetic order, or give one to a crystal that really has none."], "caution": "The crystal's structure or ground state is in some doubt; see the notes after the results.", "values": {"mean_charges_e": {"Cm": 2.33, "C": 2.39, "O": -1.31, "F": -0.78}, "mean_basin_volumes_Å3": {"Cm": 16.1, "C": 3.0, "O": 13.1, "F": 11.9}}, "structure": {"cell": {"a": 7.102, "c": 4.84}, "sites": [["Cm", "3f", 0.3249, 0, 0], ["C", "3g", 0.6045, 0, 0.5], ["O", "3g", 0.4225, 0, 0.5], ["O", "6i", 0.6901, 0, 0.268], ["F", "1a", 0, 0, 0], ["F", "2c", "1/3", "2/3", 0]], "relaxed_in": "r²SCAN", "starting_structure": "a guess, made by putting other elements into another crystal's structure, with its cell estimated from like compounds, by learned potentials and a fit to DFT's volumes"}, "ground_state": {"method": "r²SCAN", "program": "our DFT code", "energy_above_hull_meV_per_atom": 0, "magnetic_order": "antiferromagnetic"}, "notes_on_the_results": {"notes": ["The remaining notes are on the crystal's structure and ground state.", "The ground state's band edges weren't searched for again with spin–orbit coupling, so its gap with that may be too wide."]}, "run_times": {"this_property": ["Our DFT code, r²SCAN single point with Bader charges (36 atoms, 108 k-points, spin-polarised): 82 s on 16 vCPUs (Intel Xeon)."]}}